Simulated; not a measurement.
{"property": "nucleation of a metal on a surface: a small cluster, flat against heaped", "metal": "Au", "atoms": 6, "substrate": "bare TiN(111), ending in Ti", "series": ["Au clusters on bare TiN(111), ending in Ti, by the number of atoms", "Clusters of 6 atoms on bare TiN(111), ending in Ti, by the metal", "Clusters of 6 Au atoms, by the substrate"], "slab": "The slab was cut from the bulk crystal, with 7 atomic layers, of which 4 are Ti. The lowest 3 are held at the bulk's places. A held layer of O covers its back. Its cell has 96 atoms. This slab's lowest state is magnetic in r²SCAN+rVV10, and more weakly so in RPBE, which wasn't checked against a measurement.", "method": "Plane-wave PAW DFT, with a dipole correction, a 3×3 k-mesh and 0.15 eV of Gaussian smearing, from which the energies are extrapolated to none. PBEsol (cutoff 510 eV) chose the structures. r²SCAN+rVV10 (570 eV) and RPBE (510 eV) relaxed those again wherever they give a value, with no wider search. All are on r²SCAN+rVV10's lattice. In the DFT code each final energy had a search for lower electronic states with collinear spins, which doesn't try every magnetic order. There is no spin–orbit, zero-point or thermal term, and no vibrations were calculated. The free atom is in each method's lowest state, which needn't be the real atom's.", "search": "The learned potentials PET-MAD-S v1.6.0 and PET-OMat-S v1.0.0 (with D3) and a third one relaxed 530 random, grown and altered starts, and any that split or came within 4.3 Å of its periodic image was dropped. PBEsol at 450 eV on a 2×2 k-mesh shifted off Γ began to relax 22 of their low structures, and went on with 8, of which 4 had the full settings. A potential also chose some of the relaxations' steps, but every structure here ends on DFT's own forces (at most 0.06 eV/Å, or 0.08 in the other relaxed methods).", "definitions": "A cluster is heaped if an atom sits on top of others, or stands over 1.2 Å above one and clearly further from the slab, so an upright one counts. Any other is called flat, and can be tilted, puckered or even three-dimensional. Either may be a saddle. One under which a bond of the slab has parted counts apart, as reacted. Reactions, alloying and defects weren't searched for. But for their difference, the energies are of the lower of flat and heaped, and a positive binding is a gain.", "known_errors": "This method missed our own marks against measurements. In r²SCAN+rVV10, dimers' binding on metals had a median error of 47% (0.09 eV; always guessing the measured median gives 34%), too strong in 6 of 14, with the right sign in 10 of 11 changes over 0.1 eV. Lone atoms' binding, nearly all on metals, had a median error of 26% (0.53 eV; always guessing the measured median gives 15%), too strong in 21 of 26, with the right sign in 48 of 62 changes over 0.1 eV. Whether the flat cluster of six is the lower gave the observed wetting in 50 of 59 pairs, and wrongly said 'wets' in 9 and 'does not wet' in 0, while guessing that metals alone are wetted gets 50. No nitride, silica or passivated face was among these. A search of twice the effort from another seed, on 25 random pairs of this sort, ended over 0.1 eV lower for 8 of 129 structures and as much higher for 1 (by at most 1.2 eV, or 11% of that one's binding against free atoms). It found 6 forms that the first hadn't, and missed 3. With a denser mesh (and a metal one layer thicker) or a wider sheet, the binding per atom of 12 clusters of four against free atoms moved by at most 0.09 eV (2%). Heaped less flat moved by at most 0.11 eV (10% of its mean size), but for one case whose new search missed the lowest heap, by 2.0 eV.", "doubts": ["Some of these results are doubtful; see the notes after them."], "energies_eV": {"heaped less flat, for the whole cluster (positive if flat is lower)": {"PBEsol": 1.32, "r²SCAN+rVV10": 1.26, "RPBE": 0.94}, "binding per atom, against lone adatoms": {"PBEsol": 0.1, "r²SCAN+rVV10": 0.12, "RPBE": -0.06}, "binding of the last atom, against a lone adatom": {"PBEsol": 0.16, "r²SCAN+rVV10": 0.18, "RPBE": -0.09}, "energy per atom over the bulk metal": {"PBEsol": -0.89, "r²SCAN+rVV10": -0.84, "RPBE": -1.07}, "binding per atom, against free atoms": {"PBEsol": 4.63, "r²SCAN+rVV10": 4.66, "RPBE": 3.52}, "binding against two clusters, of 4 and 2 atoms": {"PBEsol": 0.19, "r²SCAN+rVV10": 0.17, "RPBE": -0.31}, "binding against two clusters, of 3 and 3 atoms": {"PBEsol": 0.17, "r²SCAN+rVV10": 0.18, "RPBE": -0.19}}, "agreement_on_the_sign": {"heaped less flat, for the whole cluster (positive if flat is lower)": "all 3 methods agree", "binding per atom, against lone adatoms": "the methods disagree"}, "structures_in_PBEsol": {"surface_cell_ang": [[10.35, 0.0], [-5.17, 8.96]], "flat": {"shape": "planar", "raised_atoms": 0, "distances_between_neighbours_ang": [2.93, 2.93, 2.93, 2.93, 2.93, 2.93, 3.03, 3.03, 3.03], "each_atom's_nearest_in_the_slab_ang": ["Ti 2.64, Ti 2.64, Ti 2.69", "Ti 2.71, Ti 2.71, Ti 2.71", "Ti 2.71, Ti 2.71, Ti 2.71", "Ti 2.64, Ti 2.64, Ti 2.69", "Ti 2.71, Ti 2.71, Ti 2.71", "Ti 2.64, Ti 2.64, Ti 2.69"], "heights_over_the_clean_slab's_highest_atom_but_H_ang": [2.01, 2.08, 2.08, 2.01, 2.08, 2.01], "largest_move_of_a_slab_atom_but_H_ang": 0.03, "bader_charge_e": -4.35, "atoms'_Hirshfeld_moments_muB": [0.0, 0.0, 0.0, 0.0, 0.0, 0.0], "moment_of_the_cell_muB": 0.0, "work_function_eV": 4.21, "binding_within_the_cluster_lifted_off_and_frozen_eV": 11.02, "binding_of_that_frozen_cluster_to_the_slab_eV": 16.73, "distance_to_its_periodic_image_ang": 5.2, "atoms_from_its_middle_ang": ["Au 1.69 2.93 -0.04", "Au -0.88 1.52 0.04", "Au -0.87 -1.51 0.04", "Au 1.69 -2.93 -0.04", "Au 1.75 0.00 0.04", "Au -3.39 0.00 -0.04"], "nearest_slab_atoms_ang": ["Ti -0.01 -3.00 -2.05", "Ti -2.59 -1.51 -2.05", "Ti 2.61 1.49 -2.05", "Ti -0.01 3.00 -2.05", "Ti -2.59 1.51 -2.05", "Ti 2.61 -1.49 -2.05", "Ti 2.60 4.50 -2.03", "Ti 2.60 -4.50 -2.03", "Ti -5.20 0.00 -2.03", "Ti 0.00 0.00 -2.03"]}, "heaped": {"shape": "three-dimensional", "raised_atoms": 1, "distances_between_neighbours_ang": [2.75, 2.77, 2.77, 2.77, 2.98, 3.01, 3.03, 3.18, 3.21], "each_atom's_nearest_in_the_slab_ang": ["Ti 2.65, Ti 2.70, Ti 2.76", "Ti 2.62, Ti 2.68, Ti 2.71", "Ti 2.61, Ti 2.65, Ti 2.69", "Ti 2.61, Ti 2.69, Ti 2.71", "Ti 2.60, Ti 2.68, Ti 2.73", "Ti 4.04"], "heights_over_the_clean_slab's_highest_atom_but_H_ang": [2.07, 2.05, 2.02, 2.03, 2.04, 3.73], "largest_move_of_a_slab_atom_but_H_ang": 0.05, "bader_charge_e": -3.91, "atoms'_Hirshfeld_moments_muB": [0.0, 0.0, 0.0, 0.0, 0.0, 0.0], "moment_of_the_cell_muB": 0.0, "work_function_eV": 4.56, "binding_within_the_cluster_lifted_off_and_frozen_eV": 9.47, "binding_of_that_frozen_cluster_to_the_slab_eV": 16.96, "distance_to_its_periodic_image_ang": 4.6, "atoms_from_its_middle_ang": ["Au -1.35 0.26 -0.25", "Au 2.89 -1.01 -0.28", "Au -3.88 1.83 -0.30", "Au 1.28 1.76 -0.29", "Au 0.26 -2.48 -0.28", "Au 0.79 -0.35 1.40"], "nearest_slab_atoms_ang": ["Ti -0.52 -1.12 -2.35", "Ti 2.10 0.38 -2.35", "Ti -3.08 0.37 -2.32", "Ti -3.09 3.38 -2.30", "Ti -0.49 -4.08 -2.30", "Ti 4.65 -1.12 -2.30", "Ti -5.69 1.88 -2.29", "Ti 2.08 3.37 -2.30", "Ti -0.51 1.88 -2.32", "Ti 2.08 -2.61 -2.32", "N 2.96 -1.12 -3.45", "N 0.36 -2.62 -3.45"]}}, "lone_adatom": {"binding_against_the_free_atom_eV": {"PBEsol": 4.52, "r²SCAN+rVV10": 4.54, "RPBE": 3.59}, "in_PBEsol": {"each_atom's_nearest_in_the_slab_ang": ["Ti 2.64, Ti 2.64, Ti 2.64"], "heights_over_the_clean_slab's_highest_atom_but_H_ang": [1.99], "largest_move_of_a_slab_atom_but_H_ang": 0.02, "bader_charge_e": -0.86, "atoms'_Hirshfeld_moments_muB": [0.1], "moment_of_the_cell_muB": 5.7, "work_function_eV": 4.45}}, "free_atom's_unpaired_electrons": {"PBEsol": 1.0, "r²SCAN+rVV10": 1.0, "RPBE": 1.0}, "bulk_metal_cohesive_energy_eV": {"PBEsol": 3.73, "r²SCAN+rVV10": 3.82, "RPBE": 2.46}, "clean_slab_in_PBEsol": {"work_function_eV": 4.6}, "other_runs": "Those of the lone adatom, the clean slab and the other references are in this pair's record of two atoms, and each smaller cluster's in its own.", "notes_on_the_results": {"doubts": ["Under the flat cluster of 5, the slab's own moment changed by -7 μB in PBEsol.", "With 6 Au a learned potential gave a lower structure that came too near its periodic image, such as an endless chain, so a larger cell may hold a lower and longer shape.", "The program questioned the state or energy of the lone adatom in PBEsol (unconfirmed_state), the lone adatom in RPBE (unconfirmed_state), the heaped cluster of 5 in RPBE (unconfirmed_state) and the heaped cluster in r²SCAN+rVV10 (unconfirmed_state).", "The clean slab is magnetic in PBEsol, r²SCAN+rVV10 and RPBE, which may be an artefact, and the energies there include whatever of that magnetism the metal quenches."]}, "run_times": ["relaxations with a learned potential, and not DFT, 5 runs (102 atoms): 1 to 20 s each on one shared H100.", "search for a cluster's structures on the learned potential PET-MAD-S v1.6.0 (102 atoms): 451 s on 8 vCPUs (AMD EPYC).", "search for a cluster's structures on the learned potential PET-OMat-S v1.0.0 (102 atoms): 569 s on 8 vCPUs (AMD EPYC).", "PBEsol points of a first look at a cluster, in the DFT code, 8 runs (102 atoms): 99 to 194 s each on 16 vCPUs (AMD EPYC, Intel Xeon).", "PBEsol points of a first look at a cluster (first steps chosen on PET-OMat-S v1.0.0, corrected to them), in the DFT code, 8 runs (102 atoms): 88 to 191 s each on 16 vCPUs (AMD EPYC).", "PBEsol points of a first look at a cluster (first steps chosen on PET-MAD-S v1.6.0, corrected to them), in the DFT code, 6 runs (102 atoms): 126 to 172 s each on 16 vCPUs (AMD EPYC).", "PBEsol points that relax a cluster, in the DFT code (102 atoms): 55 s on 16 vCPUs (AMD EPYC).", "PBEsol points that relax a cluster (first steps chosen on PET-OMat-S v1.0.0, corrected to them), in the DFT code, 2 runs (102 atoms): 159 to 459 s each on 16 vCPUs (AMD EPYC).", "PBEsol points that relax a cluster, with the search for lower states, in the DFT code (102 atoms): 316 s on 32 vCPUs (AMD EPYC).", "PBEsol points that relax a cluster, with the search for lower states (first steps chosen on PET-OMat-S v1.0.0, corrected to them), in the DFT code, 2 runs (102 atoms): 368 to 503 s each on 32 vCPUs (AMD EPYC).", "PBEsol points that relax a cluster, with the search for lower states (first steps chosen on PET-MAD-S v1.6.0, corrected to them), in the DFT code (102 atoms): 487 s on 32 vCPUs (Intel Xeon).", "r²SCAN+rVV10 points that relax a cluster, with the search for lower states, in the DFT code (102 atoms): 870 s on 32 vCPUs (AMD EPYC).", "RPBE points that relax a cluster, with the search for lower states, in the DFT code (102 atoms): 636 s on 32 vCPUs (AMD EPYC).", "PBEsol single points of a cluster lifted off its slab, with the search for lower states, in the DFT code, 2 runs (6 atoms): 23 to 47 s each on 8 vCPUs (AMD EPYC).", "r²SCAN+rVV10 points that relax a cluster, with the search for lower states (first steps chosen on PET-OMat-S v1.0.0, corrected to them), in the DFT code (102 atoms): 1,188 s on 32 vCPUs (AMD EPYC).", "RPBE points that relax a cluster, with the search for lower states (first steps chosen on PET-OMat-S v1.0.0, corrected to them), in the DFT code (102 atoms): 744 s on 32 vCPUs (AMD EPYC)."]}